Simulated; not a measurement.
{"title": "Ordered monolayers of R–PO(OH)₂ (R = octadecyl) on bare Cu(100)", "method": "Plane-wave PAW DFT in VASP 6.6.1, at 0 K with no vibrations. rev-vdW-DF2 relaxed the structures, and r²SCAN+rVV10, optB88-vdW and BEEF-vdW are single points on those. The three vdW-DFs use VASP's recommended PAW datasets at 500 eV, and r²SCAN+rVV10 harder ones at 600 eV. The single points have real-space projectors, a dipole correction and on a metal a finer mesh of k-points than the relaxations. Smearing is Gaussian, of 0.15 eV on a metal and otherwise 0.03, and energies are extrapolated to none. At each density, rigid molecules with extended chains were packed from random starts, the learned potential PET-MAD-S with D3 relaxed and varied the best of those, and DFT relaxed the lowest few. The free molecule is the lowest of up to four conformers, with its chain extended.", "known_errors": "This kind of calculation missed our marks against measured monolayers, each of which was compared at its measured density, or else at the one with the lowest energy per molecule. For 33 layers the change of work function was off by 0.5 to 0.6 eV (69 to 87%, by the functional), mostly too negative, which is about as poor as guessing one value. Only 8 of those were measured from a clean face, and there rev-vdW-DF2 was off by 0.4 eV (56%). The tilts of 22 were off by 23° (109%), mostly too large. The thicknesses of 13 were off by 18%, and the densities of 18 by 19%, both mostly too small. The energies are unchecked. A second, harder search of 55 random layers found a packing over 0.1 eV lower for 3 of them, by up to 0.3 eV (16%). It moved their changes of work function, which depend strongly on the packing, by about 0.14 eV (12%) on average, and by up to 1.6 eV. Finer k-points moved 16 layers' energies by at most 0.02 eV (0.3% on average). The layer is a perfect crystal with at most three molecules in its cell, on a flat face. So small a cell can space the heads unevenly, which overstates a layer's crowding. A real layer has disordered chains, domains and pinholes, and may rebuild the face, as thiolates do on Cu, Ag and Au by binding adatoms. The search started from the stated form of the head, with acidic protons free to move, so another form may be lower. No barrier to forming the layer, or to its falling apart, was calculated. The energies leave out the entropy that a gas loses on binding, and any solvent, so they don't by themselves say which density forms. ", "face": {"name": "bare Cu(100)", "made": "The slab was cut from the bulk crystal, with 4 atomic layers. The lowest 2 are held at the bulk's places. It keeps the lattice constants of r²SCAN+rVV10, and was relaxed again in each layer's own cell."}, "molecule": {"formula": "C₁₈H₃₉O₃P", "smiles": "OP(=O)(O)CCCCCCCCCCCCCCCCCC", "R": "octadecyl"}, "equation": "R–PO(OH)₂ → RPO₃* + H₂", "notation": "* marks what is on the face, and a negative energy is downhill from the clean face and the gas. A tilt is from the face's normal, and the thickness runs from the clean face's highest atom to each molecule's highest, both other than H, and is averaged over the cell's molecules. The change of work function is that of the vacuum level over the face, against that under the slab.", "layers": [{"molecules_per_nm²": 5.26, "area_per_molecule_Å²": 19.0, "molecules_in_the_cell": 2, "k_points": "8×6", "energy_of_the_equation_per_molecule_eV": {"rev-vdW-DF2": -1.79, "r²SCAN+rVV10": -2.27, "optB88-vdW": -2.58, "BEEF-vdW": -0.68}, "energy_per_area_in_rev-vdW-DF2_eV_per_nm²": -9.4, "change_of_work_function_eV": {"rev-vdW-DF2": 0.31, "r²SCAN+rVV10": 0.44, "optB88-vdW": 0.37, "BEEF-vdW": 0.55}, "work_function_of_the_clean_slab_eV": {"rev-vdW-DF2": 4.82, "r²SCAN+rVV10": 4.66, "optB88-vdW": 4.83, "BEEF-vdW": 4.74}, "tilt_of_each_tail_degrees": [28, 29], "thickness_Å": 22.7, "gauche_bonds_within_the_cell's_tails": 0, "each_molecule's_bonds_to_the_face_Å": ["O–Cu 1.97, O–Cu 1.99, O–Cu 2.05, O–Cu 2.06, O–Cu 2.17", "O–Cu 1.91, O–Cu 1.94, O–Cu 2.03, O–Cu 2.05"], "packings_relaxed_with_the_potential": 78, "DFT's_other_packings_above_it_eV_per_molecule": [0.0, 0.0]}, {"molecules_per_nm²": 4.51, "area_per_molecule_Å²": 22.2, "molecules_in_the_cell": 2, "k_points": "5×7", "energy_of_the_equation_per_molecule_eV": {"rev-vdW-DF2": -2.42, "r²SCAN+rVV10": -2.85, "optB88-vdW": -3.19, "BEEF-vdW": -1.71}, "energy_per_area_in_rev-vdW-DF2_eV_per_nm²": -10.9, "change_of_work_function_eV": {"rev-vdW-DF2": -0.04, "r²SCAN+rVV10": 0.06, "optB88-vdW": 0.02, "BEEF-vdW": 0.21}, "work_function_of_the_clean_slab_eV": {"rev-vdW-DF2": 4.81, "r²SCAN+rVV10": 4.65, "optB88-vdW": 4.83, "BEEF-vdW": 4.73}, "tilt_of_each_tail_degrees": [37, 36], "thickness_Å": 21.2, "gauche_bonds_within_the_cell's_tails": 0, "each_molecule's_bonds_to_the_face_Å": ["O–Cu 1.89, O–Cu 1.92, O–Cu 1.96, O–Cu 2.16", "O–Cu 1.90, O–Cu 1.96, O–Cu 1.96, O–Cu 2.06"], "packings_relaxed_with_the_potential": 80, "DFT's_other_packings_above_it_eV_per_molecule": [0.15, 0.16]}, {"molecules_per_nm²": 3.94, "area_per_molecule_Å²": 25.4, "molecules_in_the_cell": 1, "k_points": "8×9", "energy_of_the_equation_per_molecule_eV": {"rev-vdW-DF2": -2.69, "r²SCAN+rVV10": -3.1, "optB88-vdW": -3.44, "BEEF-vdW": -2.08}, "energy_per_area_in_rev-vdW-DF2_eV_per_nm²": -10.6, "change_of_work_function_eV": {"rev-vdW-DF2": -0.07, "r²SCAN+rVV10": -0.01, "optB88-vdW": -0.02, "BEEF-vdW": 0.17}, "work_function_of_the_clean_slab_eV": {"rev-vdW-DF2": 4.82, "r²SCAN+rVV10": 4.66, "optB88-vdW": 4.82, "BEEF-vdW": 4.73}, "tilt_of_each_tail_degrees": [44], "thickness_Å": 19.4, "gauche_bonds_within_the_cell's_tails": 0, "each_molecule's_bonds_to_the_face_Å": ["O–Cu 1.94, O–Cu 1.95, O–Cu 1.98, O–Cu 1.98"], "packings_relaxed_with_the_potential": 80, "DFT's_other_packings_above_it_eV_per_molecule": [0.08]}], "between_the_densities": {"molecules_per_nm²_with_the_lowest_energy_per_molecule": {"rev-vdW-DF2": 3.94, "r²SCAN+rVV10": 3.94, "optB88-vdW": 3.94, "BEEF-vdW": 3.94}, "one_density_is_within_0.05_eV_of_the_lowest_in_every_method": true, "energy_of_each_added_molecule_eV": {"from 3.94 to 4.51 per nm²": {"rev-vdW-DF2": -0.5, "r²SCAN+rVV10": -1.1, "optB88-vdW": -1.4, "BEEF-vdW": 0.9}, "from 4.51 to 5.26 per nm²": {"rev-vdW-DF2": 2.0, "r²SCAN+rVV10": 1.2, "optB88-vdW": 1.0, "BEEF-vdW": 5.5}}, "note": "An added molecule's energy is a small difference between two layers, which magnifies their errors several times."}, "structure_of_one_layer": {"molecules_per_nm²": 4.51, "cell_Å": [[-7.552, 2.518, 0.0], [-2.518, -5.035, 0.0], [0.0, 0.0, 48.0]], "atoms_Å": ["Cu -6.29 -1.26 1.00 held", "Cu -5.04 0.00 2.78 held", "Cu -3.76 1.24 4.62", "Cu -5.05 -2.51 6.46", "Cu -6.29 1.26 1.00 held", "Cu -7.55 -2.52 2.78 held", "Cu -6.28 -1.25 4.61", "Cu -5.12 0.04 6.47", "Cu -3.78 -1.26 1.00 held", "Cu -2.52 0.00 2.78 held", "Cu -3.77 -3.77 4.65", "Cu -2.49 -2.52 6.60", "Cu -3.78 1.26 1.00 held", "Cu -5.04 -2.52 2.78 held", "Cu -3.76 -1.27 4.66", "Cu -2.52 0.05 6.45", "Cu -1.26 -1.26 1.00 held", "Cu 0.00 0.00 2.78 held", "Cu -8.83 -1.24 4.63", "Cu -7.55 0.00 6.44", "Cu -3.78 -3.78 1.00 held", "Cu -2.52 -2.52 2.78 held", "Cu -1.28 -1.26 4.64", "Cu -0.01 -0.04 6.42", "Cu -8.81 -1.26 1.00 held", "Cu -7.55 0.00 2.78 held", "Cu -6.31 1.25 4.61", "Cu -7.49 -2.55 6.34", "O -7.29 -2.39 8.25", "P -8.55 -1.62 8.70", "O -9.86 -2.32 8.27", "O -8.53 -0.15 8.13", "C -8.55 -1.59 10.50", "C -8.99 -2.96 11.03", "C -8.76 -3.11 12.53", "C -9.26 -4.45 13.07", "C -8.93 -4.66 14.55", "C -9.45 -5.99 15.10", "C -9.06 -6.22 16.56", "C -9.58 -7.53 17.13", "C -9.16 -7.76 18.58", "C -9.69 -9.07 19.17", "C -9.25 -9.29 20.61", "C -9.77 -10.59 21.22", "C -9.31 -10.81 22.66", "C -9.84 -12.10 23.29", "C -9.36 -12.30 24.73", "C -9.89 -13.59 25.37", "C -9.41 -13.79 26.80", "C -9.95 -15.07 27.43", "H -9.22 -0.78 10.84", "H -7.53 -1.33 10.82", "H -10.06 -3.10 10.79", "H -8.46 -3.75 10.49", "H -7.68 -3.00 12.75", "H -9.25 -2.28 13.08", "H -8.81 -5.27 12.48", "H -10.35 -4.52 12.92", "H -7.83 -4.61 14.69", "H -9.34 -3.82 15.14", "H -9.06 -6.82 14.48", "H -10.55 -6.02 15.00", "H -9.42 -5.38 17.18", "H -7.95 -6.19 16.64", "H -10.69 -7.55 17.06", "H -9.23 -8.38 16.50", "H -9.50 -6.91 19.20", "H -8.05 -7.75 18.64", "H -9.35 -9.92 18.55", "H -10.79 -9.08 19.12", "H -9.58 -8.43 21.24", "H -8.14 -9.28 20.66", "H -9.44 -11.45 20.60", "H -10.88 -10.60 21.18", "H -9.63 -9.94 23.28", "H -8.20 -10.80 22.70", "H -9.52 -12.96 22.67", "H -10.94 -12.10 23.26", "H -8.26 -12.31 24.75", "H -9.67 -11.43 25.34", "H -9.59 -14.46 24.75", "H -11.00 -13.57 25.35", "H -8.30 -13.81 26.81", "H -9.70 -12.92 27.42", "H -9.58 -15.22 28.46", "H -11.05 -15.06 27.48", "H -9.66 -15.96 26.85", "O -2.74 -0.13 8.33", "P -3.98 -0.95 8.76", "O -3.94 -2.37 8.06", "O -5.30 -0.25 8.40", "C -3.81 -1.22 10.54", "C -4.45 -2.50 11.10", "C -4.11 -2.67 12.59", "C -4.60 -3.97 13.21", "C -4.22 -4.11 14.69", "C -4.68 -5.42 15.33", "C -4.27 -5.57 16.79", "C -4.76 -6.88 17.43", "C -4.32 -7.06 18.89", "C -4.81 -8.37 19.51", "C -4.37 -8.56 20.96", "C -4.87 -9.86 21.58", "C -4.42 -10.07 23.03", "C -4.93 -11.36 23.66", "C -4.47 -11.56 25.10", "C -4.99 -12.85 25.74", "C -4.51 -13.04 27.18", "C -5.06 -14.32 27.82", "H -4.20 -0.32 11.04", "H -2.72 -1.23 10.72", "H -5.55 -2.48 10.96", "H -4.10 -3.37 10.52", "H -3.01 -2.61 12.71", "H -4.51 -1.81 13.16", "H -4.20 -4.83 12.64", "H -5.70 -4.04 13.12", "H -3.11 -4.03 14.79", "H -4.63 -3.26 15.26", "H -4.29 -6.28 14.75", "H -5.79 -5.50 15.25", "H -4.66 -4.72 17.38", "H -3.17 -5.52 16.87", "H -5.86 -6.93 17.37", "H -4.39 -7.74 16.83", "H -4.69 -6.20 19.49", "H -3.21 -7.02 18.95", "H -4.46 -9.22 18.90", "H -5.92 -8.40 19.46", "H -4.71 -7.70 21.57", "H -3.26 -8.54 21.01", "H -4.54 -10.72 20.97", "H -5.98 -9.88 21.54", "H -4.75 -9.20 23.64", "H -3.31 -10.06 23.07", "H -4.61 -12.22 23.04", "H -6.04 -11.37 23.63", "H -3.36 -11.56 25.13", "H -4.78 -10.69 25.71", "H -4.68 -13.72 25.13", "H -6.10 -12.84 25.72", "H -3.41 -13.06 27.20", "H -4.81 -12.16 27.78", "H -4.67 -14.46 28.85", "H -6.16 -14.28 27.89", "H -4.79 -15.21 27.23"]}, "run_times": ["rev-vdW-DF2 relaxation of a molecule in VASP, with the learned potential PET-MAD-S choosing the steps, 3 runs (61 atoms): 573 to 789 s each on 32 vCPUs (AMD EPYC).", "single points of a molecule in VASP, in rev-vdW-DF2, optB88-vdW, BEEF-vdW (61 atoms): 480 s on 32 vCPUs (AMD EPYC).", "single points of a molecule in VASP, in r²SCAN+rVV10 (61 atoms): 666 s on 32 vCPUs (Intel Xeon).", "rev-vdW-DF2 relaxation of a molecule in VASP, with the learned potential PET-MAD-S choosing the steps (2 atoms): 160 s on 8 vCPUs (AMD EPYC).", "single points of a molecule in VASP, in rev-vdW-DF2, optB88-vdW, BEEF-vdW (2 atoms): 206 s on 8 vCPUs (AMD EPYC).", "single points of a molecule in VASP, in r²SCAN+rVV10 (2 atoms): 183 s on 8 vCPUs (AMD EPYC).", "search over packings with the learned potential PET-MAD-S and D3, 2 runs (142 to 146 atoms): 764 to 811 s each on 32 vCPUs (AMD EPYC).", "rev-vdW-DF2 relaxation in VASP, with the learned potential PET-MAD-S choosing the steps, 9 runs (75 to 146 atoms): 1,826 to 10,345 s each on 32 vCPUs (AMD EPYC).", "rev-vdW-DF2 relaxation in VASP, with the learned potential PET-MAD-S choosing the steps, 7 runs (16 to 28 atoms): 620 to 2,070 s each on 16 vCPUs (AMD EPYC, Intel Xeon).", "single points in VASP, in rev-vdW-DF2, optB88-vdW, BEEF-vdW, 3 runs (75 to 146 atoms): 1,462 to 5,517 s each on 32 vCPUs (AMD EPYC, Intel Xeon).", "single points in VASP, in r²SCAN+rVV10, 6 runs (16 to 146 atoms): 1,419 to 5,607 s each on 32 vCPUs (AMD EPYC, Intel Xeon).", "single points in VASP, in rev-vdW-DF2, with spin, 3 runs (75 to 146 atoms): 832 to 1,420 s each on 32 vCPUs (AMD EPYC).", "single points in VASP, in rev-vdW-DF2, optB88-vdW, BEEF-vdW, 3 runs (16 to 28 atoms): 1,619 to 3,002 s each on 16 vCPUs (AMD EPYC).", "search over packings with the learned potential PET-MAD-S and D3 (75 atoms): 463 s on 16 vCPUs (AMD EPYC)."]}